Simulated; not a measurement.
{"formula": "Y2PdAg", "space_group": "P2_1/m", "property": "orbital make-up of the electronic states", "method": {"name": "r²SCAN, with Löwdin's projections of the states", "program": "our DFT code", "known_error": "In our tests on 61 crystals, our DFT code and VASP agreed within 0.05 eV on a centre and 1 point on a share nine times in ten, but another choice of orbitals often changes a share by 10 to 60% of itself, and typically moves a centre by 0.1 eV, or by 0.3 for an early metal's d and 0.7 for a metal's p."}, "notes": ["Our DFT code projects the states on free atoms' orbitals, made orthogonal by Löwdin's method, and our own script averages over energy, so counts and shares are approximate.", "A shell's centre is the mean energy of the middle 80% of its filled states, over all its element's atoms, and its marks are the means around their 10% and 90% points. Its count includes its share of the bonds, so a formally empty shell has one too.", "Energies are from the Fermi level, and states are counted down to −12 eV, or −17 for Y 4d. A shell may have gaps between its marks, so its centre is a mean and needn't be a level. Weight in a distant band can pull a mark far out, and the centre too.", "Densities of states are of both spins, and are converged to about 5%, except beside narrow peaks and in dips. Those at the Fermi level are averaged over about 0.1 eV, so beside a steep edge they take in its tail.", "The rest of the states lies in shells that aren't named, such as most elements' outer s, or in no orbital, as between the atoms. Most metals' empty p shells aren't projected on, so their neighbours' counts and shares take in part of that weight.", "The d shell of Y is wide enough to take in part of the neighbours' states, so its weight in the filled states and at the Fermi level can be too high."], "structure": {"cell": {"a": 5.667, "b": 4.669, "c": 7.543, "beta": 109.84}, "sites": [["Y", "2e", 0.2326, 0.25, 0.4285], ["Y", "2e", 0.2146, 0.25, 0.9331], ["Pd", "2e", 0.66, 0.25, 0.7923], ["Ag", "2e", 0.6701, 0.25, 0.2888]], "relaxed_in": "r²SCAN", "starting_structure": "a guess, made by putting other elements into a known structure and scaling its cell"}, "values": {"filled_shells": {"Y 4d": {"electrons_per_atom": 2.0, "centre_eV": -1.97, "lower_mark_eV": -4.9, "upper_mark_eV": -0.3}, "Pd 4d": {"electrons_per_atom": 9.3, "centre_eV": -3.34, "lower_mark_eV": -4.1, "upper_mark_eV": -2.8}, "Ag 4d": {"electrons_per_atom": 9.7, "centre_eV": -5.6, "lower_mark_eV": -5.8, "upper_mark_eV": -4.9}}, "states_at_the_fermi_level_per_eV_per_atom": 0.54, "mean_states_per_eV_per_atom_in_ranges_from_the_fermi_level": {"−1.5 to 0 eV": 0.48, "−0.3 to 0 eV": 0.59, "0 to 0.3 eV": 0.71, "0 to 1.5 eV": 0.93}, "shares_at_the_fermi_level_percent": {"Y 4d": 69, "Pd 4d": 4, "Ag 4d": 1, "the rest": 25}, "states_at_the_fermi_level_per_eV_per_atom_of_its_element": {"Y 4d": 0.75, "Pd 4d": 0.088, "Ag 4d": 0.03}}, "ground_state": {"method": "r²SCAN", "program": "our DFT code", "energy_above_hull_meV_per_atom": 7, "magnetic_order": "none"}, "notes_on_the_results": {"notes": ["Within 1.5 eV of the Fermi level the density of states, per eV and atom and averaged over about 0.1 eV, is highest (1.17) at +1.40 eV. Within 1.5 eV of the Fermi level it is lowest (0.15) at the lower end of that range."]}, "run_times": {"this_property": ["Our DFT code, r²SCAN single point with density of states (8 atoms, 280 k-points, 1,820-point k-mesh for the density of states): 50 s on 16 vCPUs (Intel Xeon)."]}}